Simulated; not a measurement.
{"series": "Adsorption of HfCl4 on monoclinic ZrO₂(-111)", "what_changes": "how the surface is ended", "about": "These values are gathered from the members' own records, and the series may have further members that aren't given here. A pair of members is compared in the methods that have both. The methods disagree on it if two put it in opposite orders, each by more than any stated margin, and it's otherwise too close to tell if one is within that margin. Signs are counted likewise. A percentage is null where the mean size is within the margin. Agreement between methods doesn't show that they're right.", "quantities": [{"quantity": "adsorption energy, in eV", "methods_and_checks": ["Plane-wave PAW DFT, with one adsorbate in a periodic slab's cell. A learned potential proposed the poses, r²SCAN+rVV10 relaxed the best, and the other functionals took its lowest structure, which they relaxed again on metals and left as it was elsewhere, so another form may be lower in them. Each value is for the lowest structure found in which the adsorbate stays whole, counted from the clean slab and the free adsorbate, and is negative for binding. A member that reacted in every start, or in effect in its lowest structure, is missing. Reactions weren't searched for and no barrier was calculated, so a member with no remark on a lower product may be only metastable too. Members can also differ in their cell, as each one's coverage shows, and unlike surfaces in their slab's thickness and in how fully they're ended."], "members": [{"member": "bare monoclinic ZrO₂(-111)", "note": "0.8 per nm²; Hf bonded to the surface's O at 1.99 Å, with 1 Hf–Cl bond much stretched; its class is unchecked against measurements; its own record has a doubt", "r²SCAN+rVV10": -3.42, "rev-vdW-DF2": -2.88, "RPBE-D3": -2.45, "HSE06-D3": -3.71, "ωB97M-V": -3.7}, {"member": "fluorinated monoclinic ZrO₂(-111), with 18.0 F per nm²", "note": "0.8 per nm²; Cl bonded to the surface's Zr at 2.50 Å, with 1 Hf–Cl bond much stretched, with 2 Zr–F bonds of the slab opened; counted from a metastable form of the clean slab; its class is unchecked against measurements; its own record has a doubt", "r²SCAN+rVV10": -1.46, "rev-vdW-DF2": -1.1, "RPBE-D3": -0.78, "HSE06-D3": -1.69, "ωB97M-V": -1.58}, {"member": "hydroxylated monoclinic ZrO₂(-111), with 4.5 bridging OH per nm²", "note": "0.8 per nm²; Hf bonded to the surface's O at 2.10 Å, hydrogen-bonded, with 1 Zr–O bond of the slab opened; its class is unchecked against measurements", "r²SCAN+rVV10": -3.46, "rev-vdW-DF2": -2.94, "RPBE-D3": -2.65, "HSE06-D3": -3.88, "ωB97M-V": -3.7}, {"member": "hydroxylated monoclinic ZrO₂(-111), with 2.3 terminal OH, 2.3 bridging OH and 2.3 H₂O per nm²", "note": "0.8 per nm²; Hf bonded to the surface's O at 2.11 Å, hydrogen-bonded, with 1 O–H bond of the slab opened; its class is unchecked against measurements", "r²SCAN+rVV10": -2.91, "rev-vdW-DF2": -2.34, "RPBE-D3": -2.03, "HSE06-D3": -3.09, "ωB97M-V": -3.12}], "agreement": {"margin": 0.05, "all methods": {"on_each_member's_sign": {"agree": 4, "disagree": 0}, "on_each_pair's_order": {"agree": 5, "disagree": 0, "too_close_to_tell": 1}}, "rev-vdW-DF2 against r²SCAN+rVV10": {"on_each_member's_sign": {"agree": 4, "disagree": 0}, "on_each_pair's_order": {"agree": 5, "disagree": 0, "too_close_to_tell": 1}, "mean_difference": 0.498, "mean_absolute_difference_as_percent_of_the_mean_size": 17.7, "mean_absolute_difference_in_changes_between_members_as_percent_of_their_mean_size": 10.0}, "RPBE-D3 against r²SCAN+rVV10": {"on_each_member's_sign": {"agree": 4, "disagree": 0}, "on_each_pair's_order": {"agree": 5, "disagree": 0, "too_close_to_tell": 1}, "mean_difference": 0.835, "mean_absolute_difference_as_percent_of_the_mean_size": 29.7, "mean_absolute_difference_in_changes_between_members_as_percent_of_their_mean_size": 14.4}, "HSE06-D3 against r²SCAN+rVV10": {"on_each_member's_sign": {"agree": 4, "disagree": 0}, "on_each_pair's_order": {"agree": 5, "disagree": 0, "too_close_to_tell": 1}, "mean_difference": -0.28, "mean_absolute_difference_as_percent_of_the_mean_size": 10.0, "mean_absolute_difference_in_changes_between_members_as_percent_of_their_mean_size": 12.0}, "ωB97M-V against r²SCAN+rVV10": {"on_each_member's_sign": {"agree": 4, "disagree": 0}, "on_each_pair's_order": {"agree": 5, "disagree": 0, "too_close_to_tell": 1}, "mean_difference": -0.213, "mean_absolute_difference_as_percent_of_the_mean_size": 7.6, "mean_absolute_difference_in_changes_between_members_as_percent_of_their_mean_size": 7.8}}}]}